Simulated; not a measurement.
{"series": "Diffusion of La along the Σ5 (210)[001] symmetric tilt boundary of metals", "what_changes": "the host", "about": "These values are gathered from the members' own records, and the series may have further members that aren't given here. A pair of members is compared in the methods that have both. The methods disagree on it if two put it in opposite orders, each by more than any stated margin, and it's otherwise too close to tell if one is within that margin. Signs are counted likewise. A percentage is null where the mean size is within the margin. Agreement between methods doesn't show that they're right.", "quantities": [{"quantity": "activation energy in the easiest direction, in eV", "methods_and_checks": ["r²SCAN forms and saddles in the DFT code, from a learned potential's search, with the other methods as single points on those structures, scaled to their own lattices. They're at 0 K, with one defect in a small periodic cell. Each activation energy counts from the lowest state in its own cell, so a boundary that binds the mover can have a higher one than the crystal and still carry more. H, B, C, N and O were made to travel only as interstitials. This sort missed its lab check, of activation energies in metals. Differences between guests in one metal were off by 0.41 eV, or 148% of their measured size. Differences between metals' self-diffusion were off by 0.50 eV, or 54% of their measured size. Most guests' measurements are of the triple product, which includes segregation, and were compared with the route's top over the guest in the perfect crystal. The median of three of our higher-energy boundaries stood for a polycrystal. Each was taken in its easiest direction, though a real polycrystal needs the harder ones too."], "members": [{"member": "Cu (fcc)", "note": "For La on a site, at the boundary: the host can rebuild around it into a structure that is 0.26 eV lower in r²SCAN, at the relaxations' settings. That was set aside, so its forms here are only metastable. For La in place of Cu, with one Cu vacancy, at the boundary: in this narrow cell it can travel through its periodic image, by a closed row of displaced atoms or by leaving a part of itself behind, which is no lone defect's route. Such forms, and the hops whose proposed paths do so, were set aside. For La in place of Cu, with one Cu vacancy, at the boundary: its highest hop along [001] moves 5 atoms at once, by 7.4 Å in all, in a cell only 8.8 Å wide, so its barrier may depend on that width.", "r²SCAN": 1.56, "PBEsol": 1.49, "RPBE": 1.23}, {"member": "Rh (fcc)", "note": "For La as an interstitial, or on a site beside an interstitial Rh atom, at the boundary: in this narrow cell it can travel through its periodic image, by a closed row of displaced atoms or by leaving a part of itself behind, which is no lone defect's route. Such forms, and the hops whose proposed paths do so, were set aside. ", "r²SCAN": 3.36, "PBEsol": 3.45, "RPBE": 3.06}, {"member": "Ir (fcc)", "r²SCAN": 4.1, "PBEsol": 4.14, "RPBE": 3.77}], "agreement": {"margin": 0.05, "all methods": {"on_each_member's_sign": {"agree": 3, "disagree": 0}, "on_each_pair's_order": {"agree": 3, "disagree": 0}}, "PBEsol against r²SCAN": {"on_each_member's_sign": {"agree": 3, "disagree": 0}, "on_each_pair's_order": {"agree": 3, "disagree": 0}, "mean_difference": 0.02, "mean_absolute_difference_as_percent_of_the_mean_size": 2.2, "mean_absolute_difference_in_changes_between_members_as_percent_of_their_mean_size": 6.3}, "RPBE against r²SCAN": {"on_each_member's_sign": {"agree": 3, "disagree": 0}, "on_each_pair's_order": {"agree": 3, "disagree": 0}, "mean_difference": -0.32, "mean_absolute_difference_as_percent_of_the_mean_size": 10.6, "mean_absolute_difference_in_changes_between_members_as_percent_of_their_mean_size": 1.2}}}, {"quantity": "segregation energy of the lowest state, in eV (negative where it's bound)", "methods_and_checks": ["r²SCAN forms and saddles in the DFT code, from a learned potential's search, with the other methods as single points on those structures, scaled to their own lattices. They're at 0 K, with one defect in a small periodic cell. Each activation energy counts from the lowest state in its own cell, so a boundary that binds the mover can have a higher one than the crystal and still carry more. H, B, C, N and O were made to travel only as interstitials. This sort missed its lab check, of activation energies in metals. Differences between guests in one metal were off by 0.41 eV, or 148% of their measured size. Differences between metals' self-diffusion were off by 0.50 eV, or 54% of their measured size. Most guests' measurements are of the triple product, which includes segregation, and were compared with the route's top over the guest in the perfect crystal. The median of three of our higher-energy boundaries stood for a polycrystal. Each was taken in its easiest direction, though a real polycrystal needs the harder ones too."], "members": [{"member": "Cu (fcc)", "note": "For La on a site, at the boundary: the host can rebuild around it into a structure that is 0.26 eV lower in r²SCAN, at the relaxations' settings. That was set aside, so its forms here are only metastable. For La in place of Cu, with one Cu vacancy, at the boundary: in this narrow cell it can travel through its periodic image, by a closed row of displaced atoms or by leaving a part of itself behind, which is no lone defect's route. Such forms, and the hops whose proposed paths do so, were set aside. For La in place of Cu, with one Cu vacancy, at the boundary: its highest hop along [001] moves 5 atoms at once, by 7.4 Å in all, in a cell only 8.8 Å wide, so its barrier may depend on that width.", "r²SCAN": -3.34, "PBEsol": -3.36, "RPBE": -2.88}, {"member": "Rh (fcc)", "note": "For La as an interstitial, or on a site beside an interstitial Rh atom, at the boundary: in this narrow cell it can travel through its periodic image, by a closed row of displaced atoms or by leaving a part of itself behind, which is no lone defect's route. Such forms, and the hops whose proposed paths do so, were set aside. ", "r²SCAN": -3.39, "PBEsol": -3.31, "RPBE": -3.11}, {"member": "Ir (fcc)", "r²SCAN": -4.91, "PBEsol": -4.6, "RPBE": -4.48}], "agreement": {"margin": 0.05, "all methods": {"on_each_member's_sign": {"agree": 3, "disagree": 0}, "on_each_pair's_order": {"agree": 2, "disagree": 0, "too_close_to_tell": 1}}, "PBEsol against r²SCAN": {"on_each_member's_sign": {"agree": 3, "disagree": 0}, "on_each_pair's_order": {"agree": 2, "disagree": 0, "too_close_to_tell": 1}, "mean_difference": 0.123, "mean_absolute_difference_as_percent_of_the_mean_size": 3.5, "mean_absolute_difference_in_changes_between_members_as_percent_of_their_mean_size": 21.0}, "RPBE against r²SCAN": {"on_each_member's_sign": {"agree": 3, "disagree": 0}, "on_each_pair's_order": {"agree": 2, "disagree": 0, "too_close_to_tell": 1}, "mean_difference": 0.39, "mean_absolute_difference_as_percent_of_the_mean_size": 10.1, "mean_absolute_difference_in_changes_between_members_as_percent_of_their_mean_size": 11.5}}}, {"quantity": "activation energy in the easiest direction less the perfect crystal's, in eV", "methods_and_checks": ["r²SCAN forms and saddles in the DFT code, from a learned potential's search, with the other methods as single points on those structures, scaled to their own lattices. They're at 0 K, with one defect in a small periodic cell. Each activation energy counts from the lowest state in its own cell, so a boundary that binds the mover can have a higher one than the crystal and still carry more. H, B, C, N and O were made to travel only as interstitials. This sort missed its lab check, of activation energies in metals. Differences between guests in one metal were off by 0.41 eV, or 148% of their measured size. Differences between metals' self-diffusion were off by 0.50 eV, or 54% of their measured size. Most guests' measurements are of the triple product, which includes segregation, and were compared with the route's top over the guest in the perfect crystal. The median of three of our higher-energy boundaries stood for a polycrystal. Each was taken in its easiest direction, though a real polycrystal needs the harder ones too."], "members": [{"member": "Cu (fcc)", "note": "For La on a site, at the boundary: the host can rebuild around it into a structure that is 0.26 eV lower in r²SCAN, at the relaxations' settings. That was set aside, so its forms here are only metastable. For La in place of Cu, with one Cu vacancy, at the boundary: in this narrow cell it can travel through its periodic image, by a closed row of displaced atoms or by leaving a part of itself behind, which is no lone defect's route. Such forms, and the hops whose proposed paths do so, were set aside. For La in place of Cu, with one Cu vacancy, at the boundary: its highest hop along [001] moves 5 atoms at once, by 7.4 Å in all, in a cell only 8.8 Å wide, so its barrier may depend on that width.", "r²SCAN": 0.24, "PBEsol": 0.19, "RPBE": 0.12}, {"member": "Rh (fcc)", "note": "For La as an interstitial, or on a site beside an interstitial Rh atom, at the boundary: in this narrow cell it can travel through its periodic image, by a closed row of displaced atoms or by leaving a part of itself behind, which is no lone defect's route. Such forms, and the hops whose proposed paths do so, were set aside. ", "r²SCAN": 0.66, "PBEsol": 0.4, "RPBE": 0.53}, {"member": "Ir (fcc)", "r²SCAN": 1.1, "PBEsol": 0.75, "RPBE": 0.92}], "agreement": {"margin": 0.05, "all methods": {"on_each_member's_sign": {"agree": 3, "disagree": 0}, "on_each_pair's_order": {"agree": 3, "disagree": 0}}, "PBEsol against r²SCAN": {"on_each_member's_sign": {"agree": 3, "disagree": 0}, "on_each_pair's_order": {"agree": 3, "disagree": 0}, "mean_difference": -0.22, "mean_absolute_difference_as_percent_of_the_mean_size": 33.0, "mean_absolute_difference_in_changes_between_members_as_percent_of_their_mean_size": 34.9}, "RPBE against r²SCAN": {"on_each_member's_sign": {"agree": 3, "disagree": 0}, "on_each_pair's_order": {"agree": 3, "disagree": 0}, "mean_difference": -0.143, "mean_absolute_difference_as_percent_of_the_mean_size": 21.5, "mean_absolute_difference_in_changes_between_members_as_percent_of_their_mean_size": 7.0}}}, {"quantity": "activation energy of that mover's dilute flux in the easiest direction less the perfect crystal's, in eV (with the segregation energy counted)", "methods_and_checks": ["r²SCAN forms and saddles in the DFT code, from a learned potential's search, with the other methods as single points on those structures, scaled to their own lattices. They're at 0 K, with one defect in a small periodic cell. Each activation energy counts from the lowest state in its own cell, so a boundary that binds the mover can have a higher one than the crystal and still carry more. H, B, C, N and O were made to travel only as interstitials. This sort missed its lab check, of activation energies in metals. Differences between guests in one metal were off by 0.41 eV, or 148% of their measured size. Differences between metals' self-diffusion were off by 0.50 eV, or 54% of their measured size. Most guests' measurements are of the triple product, which includes segregation, and were compared with the route's top over the guest in the perfect crystal. The median of three of our higher-energy boundaries stood for a polycrystal. Each was taken in its easiest direction, though a real polycrystal needs the harder ones too."], "members": [{"member": "Cu (fcc)", "note": "For La on a site, at the boundary: the host can rebuild around it into a structure that is 0.26 eV lower in r²SCAN, at the relaxations' settings. That was set aside, so its forms here are only metastable. For La in place of Cu, with one Cu vacancy, at the boundary: in this narrow cell it can travel through its periodic image, by a closed row of displaced atoms or by leaving a part of itself behind, which is no lone defect's route. Such forms, and the hops whose proposed paths do so, were set aside. For La in place of Cu, with one Cu vacancy, at the boundary: its highest hop along [001] moves 5 atoms at once, by 7.4 Å in all, in a cell only 8.8 Å wide, so its barrier may depend on that width.", "r²SCAN": -3.1, "PBEsol": -3.17, "RPBE": -2.76}, {"member": "Rh (fcc)", "note": "For La as an interstitial, or on a site beside an interstitial Rh atom, at the boundary: in this narrow cell it can travel through its periodic image, by a closed row of displaced atoms or by leaving a part of itself behind, which is no lone defect's route. Such forms, and the hops whose proposed paths do so, were set aside. ", "r²SCAN": -2.73, "PBEsol": -2.92, "RPBE": -2.58}, {"member": "Ir (fcc)", "r²SCAN": -3.81, "PBEsol": -3.85, "RPBE": -3.56}], "agreement": {"margin": 0.05, "all methods": {"on_each_member's_sign": {"agree": 3, "disagree": 0}, "on_each_pair's_order": {"agree": 3, "disagree": 0}}, "PBEsol against r²SCAN": {"on_each_member's_sign": {"agree": 3, "disagree": 0}, "on_each_pair's_order": {"agree": 3, "disagree": 0}, "mean_difference": -0.1, "mean_absolute_difference_as_percent_of_the_mean_size": 3.1, "mean_absolute_difference_in_changes_between_members_as_percent_of_their_mean_size": 13.9}, "RPBE against r²SCAN": {"on_each_member's_sign": {"agree": 3, "disagree": 0}, "on_each_pair's_order": {"agree": 3, "disagree": 0}, "mean_difference": 0.247, "mean_absolute_difference_as_percent_of_the_mean_size": 7.7, "mean_absolute_difference_in_changes_between_members_as_percent_of_their_mean_size": 17.6}}}]}